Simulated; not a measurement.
{"formula": "TlBa2InO5", "space_group": "Ima2", "property": "band gap", "method": {"name": "HSE06, without phonons or spin–orbit coupling, but for the values that name the coupling", "program": "dft", "known_error": "In our tests on 31 oxides and halides of Zn, Cd, Ga, In, Ge, Sn or Sb, HSE06's gap was nearly always narrower than the measured one, by 0.55 eV on average."}, "notes": ["The change that spin–orbit coupling makes to the gap is from HSE06 made self-consistent with it.", "Coordinates of k are in the reciprocal axes of the conventional cell."], "values": {"band_gap_eV": 1.42, "gap_type": "direct", "valence_top_at": "Γ", "conduction_bottom_at": "Γ", "least_direct_gap_eV": 1.42, "band_gap_with_spin_orbit_eV": 1.44, "least_direct_gap_with_spin_orbit_eV": 1.44}, "structure": {"cell": {"a": 17.217, "b": 6.062, "c": 5.967}, "sites": [["Tl", "4b", 0.25, 0.0491, 0], ["Ba", "8c", 0.1082, 0.5097, 0.0247], ["In", "4a", 0, 0, 0.0276], ["O", "4b", 0.25, 0.1077, 0.6305], ["O", "8c", 0.006, 0.2467, 0.7746], ["O", "8c", 0.1329, 0.5434, 0.5468]], "relaxed_in": "r²SCAN", "starting_structure": "a guess, made by putting other elements into another crystal's structure, and relaxing or resizing it with learned potentials"}, "ground_state": {"method": "r²SCAN", "program": "dft", "energy_above_hull_meV_per_atom": 0, "band_gap_eV": 0.67, "band_gap_with_spin_orbit_eV": 0.69, "magnetic_order": "none"}, "notes_on_the_results": {"notes": ["The valence bands are as high at the zone-boundary point k = (1, 0, 0), to within 0.01 eV."]}, "run_times": {"this_property": ["HSE06 single point (18 atoms, 64 k-points): 19 s on 16 vCPUs (AMD EPYC).", "HSE06 single point with band energies (18 atoms, 15 k-points, bands at 1 k-point): 9 s on 16 vCPUs (AMD EPYC).", "HSE06+SOC single point with band energies (18 atoms, 15 k-points, bands at 1 k-point): 2.0 min on 32 vCPUs (Intel Xeon).", "Together these used 70 vCPU-minutes."]}}